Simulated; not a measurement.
{"reaction": "Mo((CH3)3CN)2Cl2 + SiCl2 → Mo((CH3)3CN)2(SiCl3)Cl", "what": "Insertion in the gas: SiCl2 inserts into the Mo–Cl bond.", "abbreviations": {"(CH3)3CN": "tert-butylimido, bound by N"}, "about": "One reaction of two uncharged molecules in the gas. The first is a precursor for atomic layer or chemical vapour deposition, a fragment of one or the product of its earlier exchanges, and the other a co-reactant, etchant, by-product or radical that it may meet. Such reactions run where doses overlap, and are only analogues of those on a surface. The reaction was listed by rule, so the same pair may react faster in another way, and its molecules may never have been made. Each is taken as a monomer, though some, such as BH3 and many of Al's, dimerise. Formulas show which atoms are joined, and no multiple bonds.", "method": {"program": "PySCF 2.15.1, in Gaussian basis sets with density fitting. Elements beyond Kr have scalar-relativistic core potentials, and lighter ones no relativity.", "search": "The learned potential OrbMol-v2 searched each molecule's shapes, conformers and spins. It sought the path from random guesses with the bonds half made, and by drawing the free molecules together, and followed each saddle down on both sides. Isomers of one complex are taken to interconvert freely.", "structures": "The lowest few forms of each molecule and the lowest path's saddles were relaxed in ωB97X-D3(BJ), in def2-TZVP with def2-SVP on C and H. So were that path's intermediates, and the reactants' complex and the deepest one where the potential binds them by over 34 kJ/mol, in one whole spin. That functional also gave the harmonic vibrations (by finite differences), the dipoles, the Mayer bond orders and the Hirshfeld charges, whose free atoms are spherical, spin-restricted Hartree–Fock ones.", "energies": "Single points on those structures in def2-TZVPD, with no counterpoise correction. ωB97M-V is the main method, and each molecule has the spin that is lowest in it. Open shells are unrestricted, and so is a singlet saddle, pair's complex or molecule with a partly filled d shell, where ωB97X-D3(BJ) finds that lower. Those states were tested for stability only in that functional, from which the others start. The d⁰ molecules of Cr, Ru and Os were tested too, unless a doubt says otherwise, but are taken as open shells only where all four functionals prefer that by 8 kJ/mol or more, since exact exchange favours it. Other singlet molecules are restricted and untested. r²SCAN has no exact exchange, and usually puts barriers too low. Spin–orbit coupling is left out, but for the levels of free O, OH and halogen atoms, which are from separate first-order PBE0 runs in our DFT code.", "thermal_terms": "Ideal gases at 1 bar, of rigid rotors with unscaled harmonic vibrations, each in one conformer. The entropy of modes under about 100 cm⁻¹ is damped by Grimme's formula. All the methods share these terms.", "rates": "Transition-state theory from the free reactants over each saddle, with Eckart's tunnelling. That is in series with their meeting, as hard spheres 5 Å across, and with the products' parting, by detailed balance with such a meeting (or for a single product, with its falling apart at kT/h). They're forward rates, in the limit of high pressure, with any complex in a steady state. An error of 10 kJ/mol changes one eightfold at 300 °C. The shared entropies' error can be tenfold too, and isn't in the spread."}, "known_errors": ["Against measurements on small molecules, ωB97M-V missed three of our five marks. Its reaction enthalpies are off by 7 kJ/mol on average (8%) in 27 cases with no transition metal, which passed, and by 20 (24%) in 14 with one, which missed. Its 16 rates of abstraction are off threefold on average, which passed. Its 12 other rates are off twentyfold, and their changes between like cases by 106%, which missed. The worst are its only two of transition metals: Ti(NMe2)4 with NH3 is ten million times too slow, for no known reason, and Fe(CO)4 with H2, which changes spin, 20,000 times too fast. Its 20 activation energies are off by 7 kJ/mol (42%), which missed. In that order CCSD(T), which lacks that Ti case, is off by 6%, 16%, elevenfold, eightfold and 21%. Four more cases have no calculated rate. Nearly all the rates are of silanes and germanes, and none is of Mo, W, Ru, Rh or Ir, nor of an exchange between centres, a silylation, an addition to an oxo or a transfer of O.", "In 47 random cases with a rate, most of them small, a separate search from other random starts gave one over ten times higher in 1 (2%), by 300,000 times, and over ten times lower in 2.", "DFT refines only the potential's lowest saddle for a stage, unless that fails. "], "molecules": {"Mo((CH3)3CN)2Cl2": {"spin": "singlet", "reacting_bonds": ["Mo–Cl 2.29 Å, order 0.93"], "charges_e": ["Mo +0.70"], "dipole_D": 4.98, "symmetry_number": 2}, "SiCl2": {"spin": "singlet", "dipole_D": 0.89, "symmetry_number": 2}, "Mo((CH3)3CN)2(SiCl3)Cl": {"spin": "singlet", "reacting_bonds": ["Mo–Si 2.47 Å, order 0.90", "Si–Cl 2.05 Å, order 1.16"], "charges_e": ["Mo +0.59", "Si +0.20"], "dipole_D": 5.1, "symmetry_number": 1}}, "the_parted_bond_in_the_product": "Mo–Cl 3.69 Å, order 0.06", "reaction_enthalpy_at_298_K_kJ_mol": {"ωB97M-V": -155.8, "PW6B95-D3(BJ)": -158.7, "PBE0-D3(BJ)": -170.9, "r²SCAN-D4": -160.6, "range": "15.1 kJ/mol, 9% of their mean size", "signs": "agree"}, "of_which_zero_point_kJ_mol": 6.5, "reaction_entropy_at_298_K_J_mol_K": -183.2, "ωB97M-V_reaction_free_energy_at_1_bar_kJ_mol": {"100 °C": -86.6, "200 °C": -67.1, "300 °C": -47.7, "400 °C": -28.3}, "paths": [{"whole_spin": "singlet", "tries": 88, "path": "The lowest found. A lower one may exist.", "stages": [{"no_barrier": "On the potential the free reactants can fall together into the product with no barrier. ωB97X-D3(BJ) single points at 19 places on that approach, from +4 to -197 kJ/mol over those molecules in their lowest spins, show none over 4 kJ/mol, though one between two of them wouldn't show, and that functional and basis tend to bind more than ωB97M-V does."}], "lowest_complexes_found": [{"what": "the reactants' complex", "enthalpy_over_the_free_reactants_at_298_K_kJ_mol": {"ωB97M-V": -44.1, "PW6B95-D3(BJ)": -50.1, "PBE0-D3(BJ)": -50.2, "r²SCAN-D4": -41.0, "range": "9.2 kJ/mol, 20% of their mean size", "signs": "agree"}, "entropy_at_298_K_J_mol_K": -181.9, "parting": ["Mo–Cl 2.48 Å, order 0.58"], "forming": ["Mo–Si 3.60 Å, order 0.02", "Si–Cl 2.32 Å, order 0.65"], "other_bonds_between_the_two": ["Mo–Cl 2.62 Å, order 0.46"], "charge_on_the_first_reactants_atoms_e": 0.12}]}], "rates": {"no_saddle": "The methods enter only by the reaction's free energy, so their agreement says nothing of the rate's error.", "°C": [100, 200, 300, 400], "log10_rate_constant_cm3_per_molecule_and_s": {"hard spheres": [-9.6, -9.5, -9.5, -9.5]}, "ωB97M-V_log10_chance_per_collision": [0.0, 0.0, 0.0, 0.0], "ωB97M-V_limited_at_300_°C_by": "the reactants' meeting, so this is only a ceiling, and the need to line up can make the real rate far lower"}, "doubts": ["A single product has to lose its energy in collisions, so at a reactor's low pressure the rate can be far lower, or the product may fall apart in another way."], "run_times": ["search over shapes, conformers and spins, with the learned potential OrbMol-v2, 2 runs (31 to 34 atoms): 95 to 137 s each on 16 vCPUs (AMD EPYC, Intel Xeon).", "ωB97X-D3(BJ) relaxations and vibrations, and single points in four functionals, in PySCF (31 atoms): 3,933 s on 16 vCPUs (AMD EPYC).", "search over shapes, conformers and spins, with the learned potential OrbMol-v2 (3 atoms): 10 s on 4 vCPUs (AMD EPYC).", "ωB97X-D3(BJ) relaxations and vibrations, and single points in four functionals, in PySCF (3 atoms): 74 s on 4 vCPUs (AMD EPYC).", "ωB97X-D3(BJ) relaxations and vibrations, and single points in four functionals, in PySCF (34 atoms): 11,957 s on 32 vCPUs (Intel Xeon).", "search for a reaction's path, with the learned potential OrbMol-v2 (34 atoms): 1,996 s on 16 vCPUs (AMD EPYC).", "ωB97X-D3(BJ) single points along a path, in PySCF (34 atoms): 1,645 s on 32 vCPUs (Intel Xeon).", "ωB97X-D3(BJ) relaxation of a complex, its vibrations, and single points in four functionals, in PySCF (34 atoms): 12,665 s on 32 vCPUs (AMD EPYC)."]}